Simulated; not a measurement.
{"material": "Cmcm BaPd(010) on R-3m Bi₂Te₃(0001)", "family": "metals on semiconductors and insulators", "design": {"substrate": "Bi2Te3", "film": "BaPd", "fit": 1}, "method": "One abrupt interface between two stoichiometric slabs in vacuum, at 0 K, with the film strained to the substrate. Indices are on the axes of each space group's standard setting. Each crystal was relaxed beforehand in r²SCAN+rVV10 in VASP. The learned potential PET-MAD ranked its faces and endings, and with D3 chose the arrangement, and but for magnetic metals and some other magnets set the film's thinning and inner displacements and each slab's far face, which DFT holds as they are. r²SCAN+rVV10 in our DFT code (PAW, 480 eV, dipole correction) relaxed up to 6 Å on each side of the interface, and the same atoms of each slab alone, for up to three pairs of endings. The values are those of the pair with the highest work of separation less the cost of its two cuts, which is the potential's less what the bare slabs gain in DFT. Band edges are those of the unstrained bulk crystals in HSE06, plus any spin–orbit shift, lined up by the atoms' potentials in each slab's middle, and followed to the interface along any field there. The spin–orbit shifts of Bi₂Te₃ are HSE06's own, on that build. They're how far the whole zone's edges move, against the mean potential, when the coupling is turned on.", "check_against_measurements": {"summary": "The barriers were compared with published measurements on 249 pairs, whatever face was measured and with a pair's two barriers related by its measured gap, and were 0.45 eV off for electrons and 0.53 for holes (root mean square), with the largest misses on wide gaps. Their differences between two substrates under one metal beat predicting none, though for electrons only narrowly without the gaps of over 5 eV, but those between two metals on one substrate didn't: they were 0.44 eV off against 0.38, though 70% of those measured at 0.2 eV or more had the right sign. The works were compared with those of 62 pairs, mostly from liquid drops on ceramics or glass and then raised by 28% (the median by which the solid metals' calculated surface energies exceed their liquids' measured surface tensions), and were 0.76 J/m² too high on average, most of all on nitrides, SiC and diamond, and their differences were worse than predicting none (1.04 against 0.54 J/m²). The dipole is unchecked. Where two metals' barriers were calculated to differ by 0.65 eV or more, the measured difference was typically a third of that, so a ranking of metals is the calculation's, and may not hold in real contacts. The 25 electron barriers that were calculated at 0.6 eV or less, with 1.5 eV or more for holes, were 0.5 eV too low on average. About a fifth of the library was added after this comparison: most of its magnets, ordered alloys and semimetals, every crystal of over 24 atoms, and those with Pr, Nd or a noble gas. Eleven electron barriers with those metals, seven of them Cr's, were then 0.77 eV off, or 0.43 without Cr on BN, which was 2.2 eV too low. Three more were stopped unfinished.", "properties": {"electron barrier": {"bar": "missed, with an error in a change of substrate of 0.63 eV, against a bar of 0.40 and 1.31 for predicting no change", "least_change_taken_as_resolved": "0.65 eV"}, "hole barrier": {"bar": "missed, with an error in a change of substrate of 0.80 eV, against a bar of 0.40 and 1.71 for predicting no change", "least_change_taken_as_resolved": "0.8 eV"}}, "failed": {"a barrier's change between two metals on one substrate": "an error of 0.44 eV, against a bar of 0.40 and 0.38 for predicting no change", "work of separation": "an error in a change of 1.04 J/m², against a bar of 0.45 and 0.54 for predicting no change"}}, "known_limit": "Against measurements of liquid metals on crystals with a gap, this method's works of separation did worse than predicting no change. They are those of ideal, clean faces, and can be many times the measured ones, above all on diamond, SiC and nitrides. Our DFT code often warns that a k-mesh, which is shifted off Γ, lacks the crystal's symmetry. For 107 bulk crystals with that warning, the HSE06 gaps were within 0.1 eV of VASP's. Its effect on the slabs is untested.", "warnings": ["Nothing tests how far the two crystals would react in time, or whether this interface could be grown. Other faces, endings or oxygen contents can give very different values."], "caution": "Some of these results are doubtful; see the notes after them.", "substrate": {"formula": "Bi2Te3", "space_group": "R-3m", "lattice_lengths_A": [4.393, 4.393, 31.582], "face": "(0001)", "cells_in_the_ending": 1, "outer_planes_before_relaxing": "Te, Bi at 1.7 Å", "on_the_relaxed_bare_face": "each element's outermost atom lies at a depth of 0.0 Å for Te and 1.7 Å for Bi", "hse06_gap_eV": 0.08, "r2scan_rvv10_gap_without_spin_orbit_coupling_eV": 0.72, "spin_orbit_coupling_included": true, "bare_ionisation_energy_eV": 5.3, "bare_electron_affinity_eV": 5.21}, "film": {"formula": "BaPd", "space_group": "Cmcm", "lattice_lengths_A": [4.395, 11.812, 4.611], "face": "(010)", "cells_in_the_ending": 1, "outer_planes_before_relaxing": "Ba, Pd at 0.8 Å, Pd at 2.5 Å", "on_the_relaxed_bare_face": "each element's outermost atom lies at a depth of 0.0 Å for Ba and 1.0 Å for Pd", "note": "The lattice lengths are the unstrained crystal's, and the bare levels the strained film's.", "bare_work_function_eV": 2.21}, "fit": "5 cells of BaPd(010) on 6 of Bi₂Te₃(0001), with [001] along [1-210], in 100.3 Å² and 130 atoms; the film is strained by +3.9% and −4.7% in the plane and +1.2% along its normal", "values": {"electron_barrier_eV": null, "hole_barrier_eV": null, "work_of_separation_J_per_m2": 1.14, "shortest_distance_across_A": 2.61, "interface_dipole_eV": null}, "standard_errors": {"electron_barrier_eV": null, "hole_barrier_eV": null, "interface_dipole_eV": null}, "definitions": {"electron_barrier_eV": "The substrate's conduction edge less the Fermi level.", "hole_barrier_eV": "The Fermi level less the substrate's valence edge.", "work_of_separation_J_per_m2": "The energy to part the interface into two relaxed slabs, with the film still strained.", "shortest_distance_across_A": "The shortest distance between an atom of the substrate and one of the film.", "interface_dipole_eV": "How far joining raises the film's levels against the substrate's, from where a common vacuum level puts them.", "standard_errors": "Rough allowances for tied endings, a field in a slab, charge in r²SCAN's bands or a semimetal's gap on the k-mesh. They aren't statistical, and leave out the method's own error."}, "search": ["the learned potential PET-MAD, with D3's dispersion, relaxed 32 placings, and has a work of separation of 1.28 J/m² for this one", "Bi₂Te₃ ends, before relaxing and in one cell of its face, in Te, Bi at 1.7 Å", "BaPd ends, before relaxing and in one cell of its face, in Ba, Pd at 0.8 Å, Pd at 2.5 Å"], "other_endings": [], "bonding": "shortest distance across 2.61 Å (Pd–Te, the film's atom first); contacts within 1.17 times their covalent radii and 0.7 Å of both atoms' shortest: Pd–Te 4.0 per nm² at 2.61–2.82 Å, Ba–Te 7.0 per nm² at 3.29–3.52 Å, Ba–Bi 2.0 per nm² at 3.66–4.18 Å", "structure": {"cell_A": [[4.393, 0.0, 0.0], [0.0, 22.828, 0.0], [0.0, 0.0, 53.76]], "symbols": "Te Bi Te Bi Te Te Bi Te Bi Te Te Bi Te Bi Te Te Bi Te Bi Te Te Bi Te Bi Te Te Bi Te Bi Te Te Bi Te Bi Te Te Bi Te Bi Te Te Bi Te Bi Te Te Bi Te Bi Te Te Bi Te Bi Te Te Bi Te Bi Te Te Bi Te Bi Te Te Bi Te Bi Te Te Bi Te Bi Te Te Bi Te Bi Te Te Bi Te Bi Te Te Bi Te Bi Te Ba Pd Pd Ba Ba Pd Pd Ba Ba Pd Pd Ba Ba Pd Pd Ba Ba Pd Pd Ba Ba Pd Pd Ba Ba Pd Pd Ba Ba Pd Pd Ba Ba Pd Pd Ba Ba Pd Pd Ba", "substrate_atoms": 90, "positions_from_the_learned_potential_A": [[0.01, 0.0, 6.66], [2.2, 1.27, 8.37], [0.0, 2.54, 10.43], [0.0, 0.0, 12.47], [2.2, 1.27, 14.18], [0.0, 2.54, 17.2], [2.2, 3.8, 18.92], [2.2, 1.27, 20.95], [0.0, 2.54, 22.99], [2.2, 3.8, 24.71], [2.2, 1.27, 27.72], [4.39, 2.54, 29.44], [4.39, 0.06, 31.53], [2.19, 0.74, 33.52], [0.01, 2.51, 35.8], [2.2, 3.81, 6.66], [0.01, 5.08, 8.37], [2.2, 6.34, 10.43], [2.2, 3.8, 12.47], [4.39, 5.07, 14.18], [2.2, 6.34, 17.2], [4.39, 7.61, 18.92], [4.39, 5.07, 20.95], [2.2, 6.34, 22.99], [4.39, 7.61, 24.71], [0.0, 5.07, 27.72], [2.2, 6.34, 29.44], [2.19, 3.78, 31.57], [0.0, 4.94, 33.67], [0.02, 6.99, 36.14], [0.01, 7.61, 6.66], [2.2, 8.88, 8.37], [0.0, 10.15, 10.43], [0.0, 7.61, 12.47], [2.2, 8.88, 14.18], [0.0, 10.15, 17.2], [2.2, 11.41, 18.92], [2.2, 8.88, 20.95], [0.0, 10.15, 22.99], [2.2, 11.41, 24.71], [2.2, 8.88, 27.72], [4.39, 10.15, 29.44], [4.38, 7.49, 31.67], [2.18, 8.75, 33.57], [4.39, 10.52, 35.04], [2.2, 11.42, 6.66], [0.01, 12.69, 8.37], [2.2, 13.95, 10.43], [2.2, 11.41, 12.47], [4.39, 12.68, 14.18], [2.2, 13.95, 17.2], [4.39, 15.22, 18.92], [4.39, 12.68, 20.95], [2.2, 13.95, 22.99], [4.39, 15.22, 24.71], [0.0, 12.68, 27.72], [2.2, 13.95, 29.44], [2.2, 11.01, 31.5], [4.39, 12.71, 32.96], [2.2, 13.79, 34.64], [0.01, 15.22, 6.66], [2.2, 16.49, 8.37], [0.0, 17.76, 10.43], [0.0, 15.22, 12.47], [2.2, 16.49, 14.18], [0.0, 17.75, 17.2], [2.2, 19.02, 18.92], [2.2, 16.49, 20.95], [0.0, 17.75, 22.99], [2.2, 19.02, 24.71], [2.2, 16.49, 27.72], [4.39, 17.75, 29.44], [0.0, 15.55, 31.67], [2.2, 16.62, 33.71], [0.01, 16.46, 36.25], [2.2, 19.03, 6.66], [0.01, 20.3, 8.37], [2.2, 21.56, 10.43], [2.2, 19.02, 12.47], [4.39, 20.29, 14.18], [2.2, 21.56, 17.2], [4.39, 22.83, 18.92], [4.39, 20.29, 20.95], [2.2, 21.56, 22.99], [4.39, 22.83, 24.71], [0.0, 20.29, 27.72], [2.2, 21.56, 29.44], [2.2, 19.07, 31.39], [2.2, 20.49, 34.12], [0.02, 20.92, 36.38], [0.02, 2.59, 47.1], [2.22, 0.31, 46.12], [0.02, 0.32, 44.54], [2.22, 2.6, 43.73], [0.03, 0.4, 41.12], [2.21, 2.62, 40.29], [0.01, 2.61, 38.64], [2.21, 4.76, 37.46], [0.02, 7.16, 47.1], [2.22, 4.87, 46.12], [0.02, 4.89, 44.54], [2.22, 7.16, 43.73], [0.03, 4.87, 41.05], [2.21, 7.15, 40.41], [0.01, 7.13, 38.84], [2.2, 9.42, 37.56], [0.02, 11.73, 47.1], [2.22, 9.44, 46.12], [0.02, 9.45, 44.54], [2.22, 11.73, 43.73], [0.02, 9.42, 41.11], [2.21, 11.7, 40.42], [0.02, 11.73, 38.93], [2.22, 14.07, 37.9], [0.02, 16.29, 47.1], [2.22, 14.0, 46.12], [0.02, 14.02, 44.54], [2.22, 16.29, 43.73], [0.02, 13.96, 41.23], [2.22, 16.31, 40.56], [0.02, 16.31, 39.0], [2.21, 18.62, 37.74], [0.02, 20.86, 47.1], [2.22, 18.57, 46.12], [0.02, 18.58, 44.54], [2.22, 20.86, 43.73], [0.03, 18.6, 41.22], [2.22, 20.9, 40.57], [0.02, 20.92, 39.06], [2.21, 0.43, 37.56]], "relaxed_positions_A": [[0.01, 0.0, 6.66], [2.2, 1.27, 8.37], [0.0, 2.54, 10.43], [0.0, 0.0, 12.47], [2.2, 1.27, 14.18], [0.0, 2.54, 17.2], [2.2, 3.8, 18.92], [2.2, 1.27, 20.95], [0.0, 2.54, 22.99], [2.2, 3.8, 24.71], [2.2, 1.27, 27.72], [4.39, 2.54, 29.44], [4.38, 0.04, 31.83], [2.2, 1.35, 33.72], [-0.01, 2.28, 35.95], [2.2, 3.81, 6.66], [0.01, 5.08, 8.37], [2.2, 6.34, 10.43], [2.2, 3.8, 12.47], [4.39, 5.07, 14.18], [2.2, 6.34, 17.2], [4.39, 7.61, 18.92], [4.39, 5.07, 20.95], [2.2, 6.34, 22.99], [4.39, 7.61, 24.71], [0.0, 5.07, 27.72], [2.2, 6.34, 29.44], [2.15, 3.9, 31.46], [1.4, 5.48, 34.11], [0.01, 6.98, 36.62], [0.01, 7.61, 6.66], [2.2, 8.88, 8.37], [0.0, 10.15, 10.43], [0.0, 7.61, 12.47], [2.2, 8.88, 14.18], [0.0, 10.15, 17.2], [2.2, 11.41, 18.92], [2.2, 8.88, 20.95], [0.0, 10.15, 22.99], [2.2, 11.41, 24.71], [2.2, 8.88, 27.72], [4.39, 10.15, 29.44], [4.35, 7.68, 31.33], [2.05, 8.4, 33.35], [4.4, 10.14, 35.0], [2.2, 11.42, 6.66], [0.01, 12.69, 8.37], [2.2, 13.95, 10.43], [2.2, 11.41, 12.47], [4.39, 12.68, 14.18], [2.2, 13.95, 17.2], [4.39, 15.22, 18.92], [4.39, 12.68, 20.95], [2.2, 13.95, 22.99], [4.39, 15.22, 24.71], [0.0, 12.68, 27.72], [2.2, 13.95, 29.44], [2.2, 11.35, 31.29], [4.4, 12.48, 33.15], [2.2, 13.65, 34.8], [0.01, 15.22, 6.66], [2.2, 16.49, 8.37], [0.0, 17.76, 10.43], [0.0, 15.22, 12.47], [2.2, 16.49, 14.18], [0.0, 17.75, 17.2], [2.2, 19.02, 18.92], [2.2, 16.49, 20.95], [0.0, 17.75, 22.99], [2.2, 19.02, 24.71], [2.2, 16.49, 27.72], [4.39, 17.75, 29.44], [0.01, 15.38, 31.64], [2.2, 16.42, 33.68], [0.01, 16.42, 36.25], [2.2, 19.03, 6.66], [0.01, 20.3, 8.37], [2.2, 21.56, 10.43], [2.2, 19.02, 12.47], [4.39, 20.29, 14.18], [2.2, 21.56, 17.2], [4.39, 22.83, 18.92], [4.39, 20.29, 20.95], [2.2, 21.56, 22.99], [4.39, 22.83, 24.71], [0.0, 20.29, 27.72], [2.2, 21.56, 29.44], [2.19, 18.99, 31.46], [2.21, 21.04, 34.03], [0.01, 20.8, 36.24], [0.02, 2.61, 47.28], [2.21, 0.33, 46.3], [0.02, 0.34, 44.72], [2.22, 2.62, 43.91], [0.01, 0.33, 41.28], [2.21, 2.54, 40.39], [0.01, 2.46, 38.76], [2.22, 4.59, 37.56], [0.02, 7.18, 47.28], [2.21, 4.89, 46.3], [0.02, 4.91, 44.72], [2.22, 7.18, 43.91], [0.02, 4.79, 41.22], [2.25, 7.21, 40.69], [0.05, 7.09, 39.23], [2.22, 9.52, 37.66], [0.02, 11.74, 47.28], [2.21, 9.46, 46.3], [0.02, 9.47, 44.72], [2.22, 11.75, 43.91], [0.03, 9.53, 41.31], [2.21, 11.8, 40.61], [0.02, 11.78, 39.08], [2.21, 14.1, 38.06], [0.02, 16.31, 47.28], [2.21, 14.02, 46.3], [0.02, 14.04, 44.72], [2.22, 16.31, 43.91], [0.02, 14.02, 41.41], [2.21, 16.34, 40.6], [0.01, 16.34, 39.01], [2.21, 18.56, 37.78], [0.02, 20.88, 47.28], [2.21, 18.59, 46.3], [0.02, 18.6, 44.72], [2.22, 20.88, 43.91], [0.01, 18.62, 41.33], [2.21, 20.88, 40.52], [0.01, 20.87, 38.95], [2.2, 0.26, 37.75]], "largest_force_eV_per_A": 0.179}, "notes_on_the_results": {"warnings": ["Spin–orbit coupling may close or invert Bi₂Te₃'s gap, so its edges may be out by a few tenths of an eV.", "The joined cell has rearranged, moving an atom of Te in Bi₂Te₃ by 2.7 Å, and another search could end elsewhere.", "The crystals have begun to react or mix, and the values include that. These atoms have lost at least half of their shortest bonds to their own crystal, and are bonded to the other: 1 Te of Bi₂Te₃ (from Bi to Pd).", "Relaxation hadn't settled in the joined cell (0.18 eV/Å).", "The comparison with measurements had no search of the whole zone, and took every spin–orbit shift from r²SCAN, so it doesn't test how the edges of Bi₂Te₃ are found here."], "why_null": "Values of electron_barrier_eV, hole_barrier_eV and interface_dipole_eV that aren't known to be sound are left out."}, "run_times": ["structure search with the learned potential PET-MAD and D3 (130 atoms): 285 s on 16 vCPUs (AMD EPYC).", "r²SCAN+rVV10 potentials and edges of a bulk crystal in our DFT code (5 atoms): 7 s on 16 vCPUs (AMD EPYC).", "HSE06 band edges of a bulk crystal in our DFT code (5 atoms): 10 s on 16 vCPUs (AMD EPYC).", "r²SCAN+rVV10 relaxation of a slab in our DFT code, 4 runs (40 to 130 atoms): 136 to 15,596 s each on 16 vCPUs (AMD EPYC, Intel Xeon).", "r²SCAN+rVV10 single point of a slab in our DFT code (130 atoms): 2,102 s on 60 vCPUs (Intel Xeon).", "r²SCAN+rVV10 relaxation of a slab in our DFT code (90 atoms): 57 s on 16 vCPUs (AMD EPYC).", "r²SCAN+rVV10 single point of a slab in our DFT code (90 atoms): 155 s on 16 vCPUs (Intel Xeon).", "r²SCAN+rVV10 single point of a slab in our DFT code (40 atoms): 180 s on 16 vCPUs (AMD EPYC).", "HSE06 band edges of Bi₂Te₃, at listed points and over the zone, in our DFT code (5 atoms): 14 s on 16 vCPUs (AMD EPYC).", "HSE06 band edges of Bi₂Te₃ over the zone, without and with spin–orbit coupling, each started from r²SCAN, in our DFT code (5 atoms): 174 s on 16 vCPUs (Intel Xeon)."]}